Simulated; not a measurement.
{"formula": "YMg9Au3", "space_group": "C2/m", "property": "Bader charges", "method": {"name": "r²SCAN, with Bader's analysis of an all-electron density by linearised augmented plane waves (LAPW), on the structure that was relaxed by PAW", "program": "The DFT code, after a first analysis in the DFT code", "known_error": "LAPW is used since a first analysis by PAW showed a very flat density between the atoms. There a small change of the density can create, remove or multiply the electrons outside the atoms, and the DFT code warns that even a small error or strain can change an atom's charge by over 1 e. We give no figure for LAPW's own error, and these values are for one functional, one volume and one k-mesh, and for its default basis. A larger basis can still change or remove a faint maximum."}, "notes": ["Sites are numbered by element in the order of the structure's list, and are given only where an element's atoms differ by 0.05 e or more.", "A Bader charge is not an oxidation state: in a salt it's usually smaller, and in an alloy it also counts how the atoms share the space.", "Our own script averages the atoms' charges, and gives any maximum of the density on a bond between two like atoms of a non-metal or metalloid to those atoms.", "Electrons between the atoms, as in an electride, count as an atom's unless the density has a maximum there.", "The values leave out spin–orbit coupling."], "structure": {"cell": {"a": 5.606, "b": 13.776, "c": 7.445, "beta": 111.63}, "sites": [["Y", "2a", 0, 0, 0], ["Mg", "2c", 0, 0, 0.5], ["Mg", "8j", 0.0978, 0.3916, 0.2091], ["Mg", "8j", 0.1755, 0.1756, 0.3363], ["Au", "2d", 0, 0.5, 0.5], ["Au", "4e", 0.25, 0.25, 0]], "relaxed_in": "r²SCAN", "starting_structure": "a guess, made by putting other elements into a known structure and scaling its cell"}, "values": {"mean_charges_e": {"Y": 1.41, "Mg": 1.2, "Au": -3.96}, "charges_of_unlike_sites_e": {"Mg1": 1.16, "Mg2": 1.24, "Mg3": 1.16, "Au1": -5.98, "Au2": -2.95}, "mean_basin_volumes_Å3": {"Y": 20.8, "Mg": 10.0, "Au": 51.1}, "electrons_outside_the_atoms_per_formula_unit": 0.29}, "ground_state": {"method": "r²SCAN", "program": "dft", "energy_above_hull_meV_per_atom": 85, "magnetic_order": "none"}, "notes_on_the_results": {"notes": ["The density has maxima away from the nuclei, whose 0.29 electrons per formula unit belong to no atom.", "Those maxima are faint: on the way to a nearby nucleus the density falls by at most 0.055%. The charges of a formula unit's atoms add up to the electrons outside the atoms, and so depend on them too.", "No other run in this record confirms LAPW's figures."]}, "run_times": {"this_property": ["r²SCAN single point with Bader charges (13 atoms, 375 k-points): 24 s on 16 vCPUs (AMD EPYC).", "r²SCAN all-electron LAPW single point with Bader charges (13 atoms, 375 k-points): 6.8 min on 4 vCPUs (Intel Xeon).", "Together these used 34 vCPU-minutes."]}}